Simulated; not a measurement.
{"subject": "a clean grain boundary", "material": "TiC (rock salt)", "boundary": "Σ59 (553)[1-10] symmetric tilt boundary", "method": "Plane-wave PAW DFT in our DFT code, at 0 K, without vibrations or spin–orbit coupling. The cell is a periodic bicrystal of 88 atoms, with two equivalent boundaries about 13 Å apart. r²SCAN relaxed its atoms (to 0.01 eV/Å, from a shaken start in place of the program's test for saddles) and its third vector, with the other two held at r²SCAN's bulk lattice. The boundary's energy is the bicrystal's excess over the perfect crystal, on the same k-points in the plane. The work of separation is the energy to part one boundary into two faces in 2 times its repeat, so it has no plastic work and no larger reconstruction. The faces are as the cut leaves them, and may keep part of the boundary. They may also be rough, or rebuild within that repeat as they relax. r²SCAN relaxed the faces on a coarser mesh, and their energy is on one as fine as the bicrystal's. Wherever its k-points in the plane aren't the bicrystal's, the work counts from a further single point of the bicrystal on them. The values in PBEsol and RPBE are single points on r²SCAN's structures, scaled evenly to each method's own bulk volume. The bicrystal's mesh has 90 k-points, a Gaussian smearing of 0.15 eV is extrapolated to none, and the smooth cutoff's middle is 450 eV in r²SCAN, 450 eV in PBEsol and 450 eV in RPBE. The search for lower electronic states was on for these energies.", "search": "Potentials only proposed the structures. 4,171 trials, many with annealing, varied the grains' slide and the boundary's number of atoms, in repeats of up to 2 coincidence cells, at the crystal's own composition. Most ran on the learned potential NEP89, and the learned potential PET-MAD ranked the best. The first two searches, which were independent, did not end on the same energy. r²SCAN relaxed 6 candidates, and this is the lowest that ended soundly, or the simplest within 0.003 J/m² plus 0.7% of it. The cut is the weaker in r²SCAN of the two weakest that the potential found in 745 trials, in the boundary's own repeat and a larger one. It tried flat and wavy cuts, and others from annealing which side each atom goes to, on a fitted count of broken bonds.", "lab_check": "Our energies of conducting compounds' boundaries have no lab check, as we found no usable measurement.", "our_tests": "These are of samples from all our crystals. Of 62 boundaries searched again, about three times as long and from other seeds, 4 fell by 3 to 5% in energy and no other by over 1%. In 30, grains 1.7 times as thick changed the energy by 1.3% on average (at most 6.5%), and the excess volume by 0.03 Å (10% of its mean). Relaxing 13 again, with no symmetry and the program's own tolerances and test for saddles, left 12 within 0.5%, while one grain of the other transformed. On six, VASP's r²SCAN was within 3% of our DFT code's in the work of separation, and in the energy within 4%, or 0.003 J/m² for a twin of 0.02.", "doubts": ["Its work of separation is an upper bound, as a larger repeat or a further search may find a weaker cut."], "geometry": {"relation": "The upper grain is the lower one turned by 180° about the boundary's normal.", "disorientation_deg": 46.0, "lower_grain's_directions": {"x": "[1-10]", "y": "[3 3 -10]"}, "r²SCAN_lattice_constants_A": [4.328, 4.328, 4.328], "in_series": ["symmetric tilt about [1-10], at 134.0° (the tilt angle, which is 0° on (001))"]}, "boundary_energy_J_m2": {"r²SCAN": 2.516, "PBEsol": 2.521, "RPBE": 2.128}, "work_of_separation_J_m2": {"r²SCAN": 4.4, "PBEsol": 4.57, "RPBE": 3.58}, "agreement": "The methods agree on the sign of the boundary's energy, and span 16% of r²SCAN's value. The methods agree on the sign of the work of separation, and span 23% of r²SCAN's value.", "r²SCAN_plain_faces": {"about": "r²SCAN relaxed the perfect crystal's slab, 14 Å thick or more and in its smallest repeat, at the flat cut on this plane that the potential found weakest. Where the grains' planes differ, it's the mean of their two slabs. They weren't rebuilt, and here lie well above the faces that the boundary's own cut leaves. The work to those faces is the work of that cleaving less the boundary's energy.", "work_of_cleaving_the_perfect_crystal_J_m2": 9.89, "work_of_separation_to_those_faces_J_m2": 7.38}, "r²SCAN_form": {"about": "A bond joins unlike atoms within 2.7 Å, so any between like atoms go uncounted. An atom is disturbed if its nearest shells, of twelve or more atoms, lie, as a root mean square, over a tenth of the shortest bond from their places in either grain. A hole's radius is the distance from its middle to the nearest nucleus. Counts are for one boundary.", "excess_volume_A3_per_A2": 0.42, "repeat_in_coincidence_cells": 1, "repeat's_area_A2": 36.0, "the_boundary's_plane_is": "no mirror or glide plane", "disturbed_atoms_per_nm2": 58.4, "net_bonds_missing_per_nm2": 16.7, "bonds_cut_in_separation_per_nm2": 33.4, "shortest_distances_A": {"bicrystal": {"C–C": 1.36, "C–Ti": 2.01, "Ti–Ti": 2.59}, "bulk": {"C–C": 3.06, "C–Ti": 2.16, "Ti–Ti": 3.06}}, "roomiest_hole's_radius_A": {"bicrystal": 2.15, "bulk": 1.87}}, "r²SCAN_sites": {"about": "The 12 most disturbed of the boundary's unlike sites, and then the bulk's.", "columns": ["element", "height_over_the_boundary_A", "in_each_repeat", "bonds", "shortest_bond_A", "mean_bond_A", "voronoi_volume_A3", "bader_charge_e"], "rows": [["C", 0.86, 1, 4, 2.02, 2.15, 9.9, -1.2], ["C", -0.11, 1, 6, 2.13, 2.26, 11.9, -1.82], ["Ti", -0.14, 1, 5, 2.02, 2.1, 12.0, 1.61], ["C", 0.6, 1, 4, 2.17, 2.22, 10.2, -1.15], ["Ti", 1.14, 1, 4, 2.02, 2.09, 12.5, 1.47], ["C", 1.5, 1, 6, 2.13, 2.44, 10.8, -1.13], ["C", -0.76, 1, 4, 2.19, 2.23, 10.4, -1.02], ["Ti", -1.45, 1, 4, 2.01, 2.06, 12.1, 1.43], ["Ti", -0.59, 1, 7, 2.13, 2.31, 11.9, 1.61], ["Ti", 2.82, 1, 5, 2.03, 2.11, 12.1, 1.65], ["Ti", 1.38, 1, 6, 2.19, 2.23, 11.0, 1.78], ["Ti", -1.7, 1, 6, 2.14, 2.22, 10.9, 1.78], ["Ti", "bulk", null, 6, 2.16, 2.16, 10.1, 1.79], ["C", "bulk", null, 6, 2.16, 2.16, 10.1, -1.79]]}, "r²SCAN_other_forms": [{"repeat_in_coincidence_cells": 2, "boundary_energy_J_m2": 2.593, "excess_volume_A3_per_A2": 0.21}, {"repeat_in_coincidence_cells": 1, "boundary_energy_J_m2": 2.643, "excess_volume_A3_per_A2": 0.29}], "r²SCAN_structure": {"about": "The relaxed bicrystal, in Cartesian Å. One boundary lies at z = 12.81, and the other at about 0.", "cell": [[3.06, 0.0, 0.0], [1.53, 11.752, 0.0], [0.0, 0.0, 25.619]], "atoms": ["C 3.06 9.43 0.60", "C 1.53 1.47 0.86", "Ti 1.53 4.76 1.14", "Ti 3.06 7.29 1.38", "C 1.53 2.66 1.50", "Ti 1.53 9.80 2.15", "C 3.06 5.32 2.34", "Ti 1.53 0.74 2.82", "C 1.53 7.91 2.83", "Ti 3.06 3.36 3.30", "C 3.06 10.51 3.43", "Ti 1.53 5.96 3.79", "C 3.06 1.35 4.01", "Ti 3.06 8.49 4.33", "C 1.53 3.92 4.59", "Ti 1.53 11.08 4.93", "C 3.06 6.53 5.15", "Ti 1.53 1.95 5.52", "C 1.53 9.11 5.71", "Ti 3.06 4.53 6.02", "C 3.06 11.70 6.30", "Ti 1.53 7.13 6.56", "C 3.06 2.54 6.87", "Ti 3.06 9.71 7.12", "C 1.53 5.12 7.41", "Ti 3.06 0.55 7.71", "C 3.06 7.72 7.97", "Ti 1.53 3.14 8.28", "C 1.53 10.31 8.56", "Ti 3.06 5.69 8.75", "C 1.53 1.15 9.15", "Ti 1.53 8.35 9.33", "C 3.06 3.74 9.74", "Ti 3.06 10.89 9.92", "C 1.53 6.30 10.19", "Ti 3.06 1.74 10.49", "C 3.06 8.90 10.86", "Ti 1.53 4.35 11.11", "Ti 3.06 6.87 11.36", "C 1.53 11.49 11.41", "C 1.53 2.38 12.05", "Ti 1.53 9.49 12.22", "Ti 1.53 0.28 12.67", "C 3.06 5.20 12.70", "C 1.53 2.32 13.41", "C 3.06 10.29 13.67", "Ti 3.06 6.99 13.95", "Ti 1.53 4.46 14.19", "C 3.06 9.09 14.31", "Ti 3.06 1.95 14.96", "C 1.53 6.43 15.15", "Ti 3.06 11.01 15.63", "C 3.06 3.84 15.64", "Ti 1.53 8.39 16.10", "C 1.53 1.24 16.24", "Ti 3.06 5.79 16.60", "C 1.53 10.40 16.82", "Ti 1.53 3.27 17.14", "C 3.06 7.83 17.40", "Ti 3.06 0.67 17.74", "C 1.53 5.23 17.95", "Ti 3.06 9.80 18.33", "C 3.06 2.64 18.52", "Ti 1.53 7.22 18.83", "C 1.53 0.05 19.11", "Ti 3.06 4.63 19.37", "C 1.53 9.21 19.68", "Ti 1.53 2.04 19.93", "C 3.06 6.64 20.22", "Ti 1.53 11.21 20.52", "C 1.53 4.03 20.78", "Ti 3.06 8.62 21.09", "C 3.06 1.44 21.37", "Ti 1.53 6.06 21.56", "C 3.06 10.60 21.96", "Ti 3.06 3.40 22.14", "C 1.53 8.01 22.55", "Ti 1.53 0.86 22.73", "C 3.06 5.45 23.00", "Ti 1.53 10.01 23.30", "C 1.53 2.86 23.66", "Ti 3.06 7.40 23.92", "Ti 1.53 4.89 24.17", "C 3.06 0.26 24.21", "C 3.06 9.37 24.86", "Ti 3.06 2.26 25.03", "Ti 3.06 11.47 25.48", "C 1.53 6.55 25.51"]}, "notes_on_the_results": {"doubts": ["In r²SCAN, PBEsol and RPBE the cleaved cell is spin-polarised."]}, "run_times": ["search for the boundary's low forms, on the learned potential NEP89 (in LAMMPS) and the learned potential PET-MAD, 6 runs: 890 to 1,298 s each on 16 vCPUs (AMD EPYC, Intel Xeon).", "r²SCAN relaxation of the bulk, in our DFT code (2 atoms): 14 s on 16 vCPUs (AMD EPYC).", "r²SCAN relaxation of one form of the boundary, with single points of it and of the perfect crystal, in our DFT code, 3 runs (168 to 184 atoms): 33 to 46 s each on one H100.", "r²SCAN relaxation of one form of the boundary, with single points of it and of the perfect crystal, in our DFT code, 3 runs (84 to 88 atoms): 429 to 1,312 s each on 16 vCPUs (Intel Xeon).", "r²SCAN single points of the bicrystal and the perfect crystal, in our DFT code, 3 runs (88 to 184 atoms): 64 to 85 s each on one H100.", "search for the weakest cut, on the learned potential PET-MAD, 2 runs (88 to 176 atoms): 103 to 280 s each on 16 vCPUs (AMD EPYC, Intel Xeon).", "r²SCAN relaxation and single point of the cleaved cell, in our DFT code, 5 runs (50 to 176 atoms): 98 to 506 s each on one H100.", "search for the weakest cut, by annealing on broken bonds and then on the learned potential PET-MAD, 2 runs (88 to 176 atoms): 516 to 930 s each on 16 vCPUs (AMD EPYC).", "r²SCAN single point of the bicrystal, on the k-points of its wider cleaved cell, in our DFT code (88 atoms): 62 s on one H100.", "PBEsol relaxation of the bulk, in our DFT code (2 atoms): 14 s on 16 vCPUs (AMD EPYC).", "PBEsol single points of the bicrystal and the perfect crystal, in our DFT code (88 atoms): 28 s on one H100.", "PBEsol single point of the cleaved cell, in our DFT code (176 atoms): 40 s on one H100.", "PBEsol single point of the bicrystal, on the k-points of its wider cleaved cell, in our DFT code (88 atoms): 43 s on one H100.", "RPBE relaxation of the bulk, in our DFT code (2 atoms): 12 s on 16 vCPUs (AMD EPYC).", "RPBE single points of the bicrystal and the perfect crystal, in our DFT code (88 atoms): 36 s on one H100.", "RPBE single point of the cleaved cell, in our DFT code (176 atoms): 45 s on one H100.", "RPBE single point of the bicrystal, on the k-points of its wider cleaved cell, in our DFT code (88 atoms): 37 s on one H100.", "search for the perfect crystal's weakest flat cut, on the learned potential PET-MAD (50 atoms): 41 s on 8 vCPUs (AMD EPYC)."]}